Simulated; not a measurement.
{"series": "Ir clusters on bare Si₀.₅Ge₀.₅(100), with buckled dimers (p(2×2))", "what_changes": "the number of atoms", "about": "These values are gathered from the members' own records, and the series may have further members that aren't given here. A pair of members is compared in the methods that have both. The methods disagree on it if two put it in opposite orders, each by more than any stated margin, and it's otherwise too close to tell if one is within that margin. Signs are counted likewise. A percentage is null where the mean size is within the margin. Agreement between methods doesn't show that they're right.", "quantities": [{"quantity": "energy per atom over the bulk metal, in eV", "methods_and_checks": ["Slab DFT in our DFT code, on the lowest flat and heaped clusters that a search with learned potentials and DFT found. Each semilocal method relaxed those, and any hybrid's or VASP's values are single points. A positive binding is a gain. One that breaks or much stretches a bond of the slab counts as reacted, and is used only where no other was found, or where most clusters react. A cluster is heaped if an atom sits on top of others, or stands over 1.2 Å above one and clearly further from the slab, so an upright one counts. Any other is called flat, and can be tilted, puckered or even three-dimensional. Either may be a saddle. This method missed our own marks against measurements. In r²SCAN+rVV10, dimers' binding on metals had a median error of 47% (0.09 eV; always guessing the measured median gives 34%), too strong in 6 of 14, with the right sign in 10 of 11 changes over 0.1 eV. Lone atoms' binding, nearly all on metals, had a median error of 26% (0.53 eV; always guessing the measured median gives 15%), too strong in 21 of 26, with the right sign in 48 of 62 changes over 0.1 eV. Whether the flat cluster of six is the lower gave the observed wetting in 50 of 59 pairs, and wrongly said 'wets' in 9 and 'does not wet' in 0, while guessing that metals alone are wetted gets 50. No nitride, silica or passivated face was among these. The search can miss a form's lowest cluster, and the slab, its mesh or a sheet's cell can be too small. A search of twice the effort from another seed, on 25 random pairs whose surface mostly stays intact, ended over 0.1 eV lower for 8 of 129 structures and as much higher for 1 (by at most 1.2 eV, or 11% of that one's binding against free atoms). It found 6 forms that the first hadn't, and missed 3. With a denser mesh (and a metal one layer thicker) or a wider sheet, the binding per atom of 12 clusters of four against free atoms moved by at most 0.09 eV (2%). Heaped less flat moved by at most 0.11 eV (10% of its mean size), but for one case whose new search missed the lowest heap, by 2.0 eV."], "members": [{"member": "2 atoms", "note": "The surface reacts, and a lower structure may well have been missed.", "r²SCAN+rVV10": 0.76, "PBEsol": 0.63, "rev-vdW-DF2": 0.66}, {"member": "3 atoms", "note": "The surface reacts, and a lower structure may well have been missed.", "r²SCAN+rVV10": 0.23}]}]}